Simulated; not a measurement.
{"property": "wetting of a surface by a metal: the energies of its first pseudomorphic layers", "metal": "Rh", "substrate": "Ir(110)", "series": ["Whole layers on Ir(110), by the metal", "Whole layers of Rh, by the substrate"], "slab": "The slab was cut from the bulk crystal, and its lowest 3 atoms are held. Its cell has 11 atoms.", "method": "Plane-wave PAW DFT, with a dipole correction, a 18×13 k-mesh shifted off Γ and 0.15 eV of Gaussian smearing, from which the energies are extrapolated to none. r²SCAN+rVV10 (cutoff 570 eV) chose the structures. PBEsol (420 eV), rev-vdW-DF2 (420 eV) and RPBE (420 eV) relaxed those again wherever they give a value, with no wider search. Each of these has its own lattice constant. In the DFT code each final energy had a search for lower electronic states with collinear spins, which doesn't try every magnetic order. There is no spin–orbit, zero-point or thermal term, and no vibrations were calculated. The free atom is in each method's lowest state, which needn't be the real atom's.", "search": "Each layer has one atom in the face's smallest cell. It was relaxed from each deep hollow of the best stack so far. The stacks of two and three were also built whole on the clean slab, with each layer in either of its two deepest places, and relaxed. Each method then relaxed the best again from a shifted start with no symmetry, while the other places may be saddles. The buried layer began as the first, with its atom and the substrate's top one swapped. The face's smallest cell allows nothing with a longer period, such as a slightly denser or looser layer, a dislocation, a ripple, or an alloy or antiferromagnetic order within a layer, any of which could lie lower. The clean face is unreconstructed too, which favours wetting where the real one reconstructs.", "definitions": "A layer's energy is the best stack's with it less the best without it, for each atom, over the unstrained bulk metal. If the first is negative, a whole layer is lower than large islands on this bare surface, so the metal wets it in equilibrium. If it's positive, this pseudomorphic layer alone doesn't wet.", "known_errors": "This method missed our own mark against measurements. In r²SCAN+rVV10 the first layer's sign gave the observed growth in 29 of 35 pairs, and wrongly said 'wets' in 1 and 'does not wet' in 5, while guessing that metals alone are wetted gets 29. Most of the latter misses are cobalt's. Real growth needn't be in equilibrium, and no nitride or carbide was among those pairs. On twelve of their own faces, metals' layers, which should be zero, were within 0.04 eV of it (about 1% of their cohesive energies). The smallest cell can hold a layer that isn't stable. ", "layers'_energies_over_the_bulk_metal_eV": {"layer 1": {"r²SCAN+rVV10": -0.38, "PBEsol": -0.35, "rev-vdW-DF2": -0.33, "RPBE": -0.35}, "layer 2": {"r²SCAN+rVV10": -0.02, "PBEsol": 0.0, "rev-vdW-DF2": -0.01, "RPBE": -0.01}, "layer 3": {"r²SCAN+rVV10": -0.02, "PBEsol": -0.01, "rev-vdW-DF2": -0.01, "RPBE": -0.01}}, "agreement_on_the_sign": {"layer 1": "all 4 methods agree", "layer 2": "too close to tell, as a value is within 0.04 eV of zero", "layer 3": "too close to tell, as a value is within 0.04 eV of zero"}, "first_layer's_change_of_the_surface_energy_J_per_m2": {"r²SCAN+rVV10": -0.59, "PBEsol": -0.54, "rev-vdW-DF2": -0.5, "RPBE": -0.52}, "first_layer's_binding_against_free_atoms_eV": {"r²SCAN+rVV10": 6.17, "PBEsol": 7.02, "rev-vdW-DF2": 6.44, "RPBE": 5.33}, "first_layer_buried_under_the_substrate's_top_layer_over_lying_on_it_eV": {"r²SCAN+rVV10": 0.4, "PBEsol": 0.39, "rev-vdW-DF2": 0.36, "RPBE": 0.39}, "free_atom's_unpaired_electrons": {"r²SCAN+rVV10": 3.0, "PBEsol": 3.0, "rev-vdW-DF2": 3.0, "RPBE": 3.0}, "bulk_metal_cohesive_energy_eV": {"r²SCAN+rVV10": 5.79, "PBEsol": 6.68, "rev-vdW-DF2": 6.11, "RPBE": 4.99}, "in_r²SCAN+rVV10": {"surface_cell_ang": [[2.711, 0.0], [0.0, 3.834]], "bulk_metal": "fcc, with a = 3.788 Å", "principal_strains_of_the_layers_percent": {"against its own fcc (110)": [1.2, 1.2]}, "clean_slab": {"work_function_eV": 4.93}, "with 1 layer": {"neighbours_beneath_from_the_first_layer_up": ["1 Ir at 2.58 Å and 4 Ir at 2.65 Å, and straight above Ir at a depth of 2.58 Å"], "bader_charges_from_the_first_layer_up_e": [0.04], "Hirshfeld_moments_from_the_first_layer_up_muB": [0.15], "top_layer's_d_band_centre_within_-10_to_8_eV_of_the_Fermi_level_eV": -1.89, "work_function_eV": 4.57, "atoms_ang": ["Ir 0.000 0.000 2.000", "Ir 1.356 1.917 3.356", "Ir 0.000 0.000 4.711", "Ir 1.356 1.917 6.072", "Ir 0.000 0.000 7.402", "Ir 1.356 1.917 8.760", "Ir 0.000 0.000 10.133", "Ir 1.356 1.917 11.490", "Ir 0.000 0.000 12.819", "Ir 1.356 1.917 14.198", "Ir 0.000 0.000 15.541", "Rh 1.356 1.917 16.780"]}, "with 2 layers": {"neighbours_beneath_from_the_first_layer_up": ["4 Ir at 2.72 Å and 1 Ir at 2.73 Å, and straight above Ir at a depth of 2.73 Å", "1 Ir at 2.58 Å and 4 Rh at 2.64 Å, and straight above Ir at a depth of 2.58 Å"], "bader_charges_from_the_first_layer_up_e": [0.05, -0.02], "Hirshfeld_moments_from_the_first_layer_up_muB": [0.39, 0.75], "top_layer's_d_band_centre_within_-10_to_8_eV_of_the_Fermi_level_eV": -1.83, "work_function_eV": 4.56, "atoms_ang": ["Ir 0.000 0.000 2.000", "Ir 1.356 1.917 3.356", "Ir 0.000 0.000 4.711", "Ir 1.356 1.917 6.072", "Ir 0.000 0.000 7.391", "Ir 1.356 1.917 8.772", "Ir 0.000 0.000 10.113", "Ir 1.356 1.917 11.476", "Ir 0.001 0.000 12.852", "Ir 1.358 1.917 14.172", "Ir 0.002 0.000 15.530", "Rh 1.358 1.917 16.901", "Rh 2.714 3.834 18.111"]}, "with 3 layers": {"neighbours_beneath_from_the_first_layer_up": ["1 Ir at 2.65 Å and 4 Ir at 2.71 Å, and straight above Ir at a depth of 2.65 Å", "4 Rh at 2.73 Å and 1 Ir at 2.74 Å, and straight above Ir at a depth of 2.74 Å", "1 Rh at 2.57 Å and 4 Rh at 2.63 Å, and straight above Rh at a depth of 2.57 Å"], "bader_charges_from_the_first_layer_up_e": [0.07, 0.0, -0.02], "Hirshfeld_moments_from_the_first_layer_up_muB": [0.04, 0.49, 0.85], "top_layer's_d_band_centre_within_-10_to_8_eV_of_the_Fermi_level_eV": -1.86, "work_function_eV": 4.56, "atoms_ang": ["Ir 0.000 0.000 2.000", "Ir 1.356 1.917 3.356", "Ir 0.000 0.000 4.711", "Ir 1.355 1.917 6.076", "Ir 0.000 0.000 7.390", "Ir 1.355 1.917 8.764", "Ir -0.001 0.000 10.128", "Ir 1.354 1.917 11.465", "Ir -0.001 0.000 12.838", "Ir 1.354 1.917 14.206", "Ir -0.001 0.000 15.514", "Rh 1.354 1.917 16.860", "Rh 2.710 3.834 18.251", "Rh 4.066 5.751 19.428"]}, "with the buried layer": {"top_atoms_ang": ["Ir 0.000 0.000 12.823", "Ir 1.356 1.917 14.170", "Rh 0.000 0.000 15.598", "Ir 1.356 1.917 16.750"]}}, "run_times": ["r²SCAN+rVV10 relaxation of a bulk metal in the DFT code, 2 runs (1 atoms): 12 s each on 8 vCPUs (AMD EPYC).", "r²SCAN+rVV10 relaxation of a clean slab (11 atoms): 221 s on 16 vCPUs (AMD EPYC).", "r²SCAN+rVV10 relaxation of whole layers, with the search for lower states, in the DFT code, 16 runs (12 to 14 atoms): 511 to 4,928 s each on 8 vCPUs (AMD EPYC, AMD EPYC 9755, Intel Xeon).", "r²SCAN+rVV10 relaxation of whole layers from a shifted start, with no symmetry, in the DFT code, 4 runs (12 to 14 atoms): 207 to 361 s each on 8 vCPUs (AMD EPYC).", "PBEsol relaxation of a bulk metal in the DFT code, 2 runs (1 atoms): 8 s each on 8 vCPUs (AMD EPYC).", "PBEsol relaxation of a clean slab (11 atoms): 13 s on 16 vCPUs (AMD EPYC).", "PBEsol relaxation of whole layers, with the search for lower states, in the DFT code, 4 runs (12 to 14 atoms): 94 to 126 s each on 8 vCPUs (AMD EPYC).", "PBEsol relaxation of whole layers from a shifted start, with no symmetry, in the DFT code, 4 runs (12 to 14 atoms): 52 to 111 s each on 8 vCPUs (AMD EPYC).", "rev-vdW-DF2 relaxation of a bulk metal in the DFT code, 2 runs (1 atoms): 7 to 8 s each on 8 vCPUs (AMD EPYC).", "rev-vdW-DF2 relaxation of a clean slab (11 atoms): 15 s on 16 vCPUs (AMD EPYC).", "rev-vdW-DF2 relaxation of whole layers, with the search for lower states, in the DFT code, 4 runs (12 to 14 atoms): 94 to 119 s each on 8 vCPUs (AMD EPYC).", "rev-vdW-DF2 relaxation of whole layers from a shifted start, with no symmetry, in the DFT code, 4 runs (12 to 14 atoms): 54 to 73 s each on 8 vCPUs (AMD EPYC).", "RPBE relaxation of a bulk metal in the DFT code, 2 runs (1 atoms): 8 to 9 s each on 8 vCPUs (AMD EPYC).", "RPBE relaxation of a clean slab (11 atoms): 15 s on 16 vCPUs (AMD EPYC).", "RPBE relaxation of whole layers, with the search for lower states, in the DFT code, 4 runs (12 to 14 atoms): 91 to 149 s each on 8 vCPUs (AMD EPYC).", "RPBE relaxation of whole layers from a shifted start, with no symmetry, in the DFT code, 4 runs (12 to 14 atoms): 50 to 69 s each on 8 vCPUs (AMD EPYC).", "r²SCAN+rVV10 single point of a clean slab, with the search for lower states, in the DFT code (11 atoms): 200 s on 16 vCPUs (AMD EPYC).", "r²SCAN+rVV10 states of a free atom in the DFT code (1 atoms): 56 s on 8 vCPUs (AMD EPYC).", "PBEsol single point of a clean slab, with the search for lower states, in the DFT code (11 atoms): 48 s on 16 vCPUs (AMD EPYC).", "PBEsol states of a free atom in the DFT code (1 atoms): 15 s on 8 vCPUs (AMD EPYC).", "rev-vdW-DF2 single point of a clean slab, with the search for lower states, in the DFT code (11 atoms): 61 s on 16 vCPUs (AMD EPYC).", "rev-vdW-DF2 states of a free atom in the DFT code (1 atoms): 26 s on 8 vCPUs (AMD EPYC).", "RPBE single point of a clean slab, with the search for lower states, in the DFT code (11 atoms): 53 s on 16 vCPUs (AMD EPYC).", "RPBE states of a free atom in the DFT code (1 atoms): 13 s on 8 vCPUs (AMD EPYC)."]}